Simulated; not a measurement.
{"property": "local vibrational modes of a defect", "host": "wurtzite GaN", "formula": "GaN", "defect": "Be on a site of Ga paired with O on a site of N", "symbol": "Be_Ga–O_N", "charge": "0", "space_group_of_the_host": "P6_3mc", "series": ["Local modes of Be on a site of Ga paired with another defect, in wurtzite GaN", "Local modes of Be_Ga–O_N in wurtzite GaN, by charge", "Local modes of Be_Ga–O_N(0) across hosts"], "method": "Every value is calculated by DFT, and not measured, in the plane-wave PAW program VASP 6.6.1, and is in the meta-GGA r²SCAN unless it's under another method's name. The cell has 72 sites, on the lattice of r²SCAN in our DFT code, with one mean-value k-point, a cutoff of 500 eV and the PAW files Be, Ga_d_GW, N_GW_new and O_GW_new. Each run began with a rough one in PBEsol. The form and spin that it starts from were the lowest at this charge in HSE06, in a search of many sites, shapes and spins in our DFT code, on an earlier build, in which this charge is stable for some Fermi levels. That leaves out states whose carrier spreads into the host's bands. Such a search misses a lower form in about 4% of cases. r²SCAN relaxed that start, and moved each light atom (Be#1 and O#2) by ±0.02 Å along three axes. The other force constants began as the perfect supercell's in r²SCAN, with guessed springs for new bonds. Those that a local mode needs were then calculated, by further moves along it, until at least 95% of it lay along calculated moves. That analysis is by our own code. To compare methods, the screened hybrid HSE06 and the GGAs PBEsol and RPBE were each set to relax the defect in that cell, and to move it there along the highest of those modes, up to three (only the highest of a degenerate set), allowing for a small change in their shape. As a check, r²SCAN did the same in a larger cell, of 156 sites. All keep that one lattice. Each method's own would change its values. There is no dispersion term, spin–orbit coupling, temperature or zero-point expansion of the lattice.", "lab_check": "For modes of heavier atoms, r²SCAN passed a check against 45 measured lines in semiconductors, with none in an oxide. It found no mode for one. Its harmonic values of the rest were 2.0% off on average and 9% at worst, and its changes between defects in one host were 8% off, with the right sign in 269 of the 270 that were over 3%. HSE06 was about 2% off, and PBEsol and RPBE 3 to 4% too low. Over both H and heavier atoms, 45 isotope shifts were 4.6% off. Most of the measured lines were read in abstracts, reviews and tables, and no mode in a gap of the host's bands was among them.", "known_error": "In 95 defects in oxides, nitrides and other crystals with wide gaps, a cell of about twice this size changed local modes by 0.5% on average and 2.6% at most, but for one that relaxed otherwise. A 2×2×2 k-mesh changed those of about 120 defects by 0.2% on average and 3% at most. Harder PAW files at 950 eV changed 115 defects' modes by 0.5% on average and 7% at most. Moving every atom changed three defects' by at most 0.2%. A mode near a band's edge can count as local in one cell and not in another, and one can be missed if it's weakly localised, above all in a gap, or if it lies mostly on a displaced neighbour. Under 1,000 cm⁻¹ HSE06's values, which come from its forces, are now and then rough. ", "definitions": "A local mode here lies outside the perfect crystal's phonon bands (over 1% above their top, or in a gap and 2.5% clear of them), and has at least 30% of its kinetic energy on the light atoms and their neighbours. The defect's other atoms may have modes of their own, which are given apart, and only where they were calculated and lie over 2% above the bands. The point group is that of the atoms within about 3 Å of the defect, to 0.05 Å. Modes that it makes degenerate are given as one, at their mean, since the cell's shape and its k-points can split them, and can lower the point group too. Wavenumbers are harmonic unless they're called anharmonic, and are for each element's commonest isotope. Whether a mode shows in infrared absorption or Raman scattering isn't calculated. A light atom's force constants and own wavenumbers are with every other atom held, along its three principal axes, and aren't lines of a spectrum. Its quartiles are those of the wavenumbers among which its kinetic energy along that axis is shared once all atoms move. Inside the host's bands these are rough, since they rest mostly on the perfect crystal's force constants, and are no sharp lines. A small v is a vacancy.", "structure_in_r²SCAN": {"shape": "One Be lies on a 4-fold site of Ga, with 3 N at 1.73 to 1.74 Å. One O lies on a 4-fold site of N, with 3 Ga at 1.96 Å and 1 Be at 2.29 Å. Those two atoms are 2.29 Å apart.", "point_group": "C3v", "atoms_Å": {"Be#1": "0.000 0.000 0.000", "O#2": "0.001 0.003 2.289", "N#3": "-1.473 -0.851 -0.332", "N#4": "1.475 -0.849 -0.331", "N#5": "0.001 1.707 -0.332", "Ga#6": "1.619 -0.930 2.872", "Ga#7": "-1.617 -0.932 2.873", "Ga#8": "0.000 1.874 2.873"}, "largest_force_left_eV/Å": 0.004}, "electrons_in_r²SCAN": {"net_spin_μB": 0, "least_gap_within_one_spin_at_the_k_point_eV": 3.55, "energies_of_other_net_spins_above_it_unrelaxed_eV": {"2 μB": 3.5}}, "top_of_the_host's_phonon_bands_in_r²SCAN": "742 cm⁻¹, from the force constants of a perfect cell of 156 sites. Those lack the long-range field of the longest longitudinal optical waves, which may lie higher, or in a gap. Without that field a gap among the optical bands can also close, and a mode in it then isn't listed.", "local_modes": [{"r²SCAN_wavenumber_cm⁻¹": 755, "degeneracy": 2, "split_in_this_cell_into_cm⁻¹": [757, 753], "lies": "2% above the host's phonon bands, but so near them that the longest longitudinal optical waves, which the cell lacks, may reach it", "shares_of_its_kinetic_energy": {"Be#1": 0.38, "N#4": 0.09, "N#3": 0.09, "N#5": 0.08}, "by_method_cm⁻¹": {"r²SCAN": 757, "HSE06": 766, "PBEsol": 733, "RPBE": 743, "r²SCAN in the larger cell": 757}, "methods'_range_as_%_of_their_mean": 4.4}, {"r²SCAN_wavenumber_cm⁻¹": 504, "degeneracy": 2, "split_in_this_cell_into_cm⁻¹": [505, 503], "lies": "in the gap between the host's phonon bands, from 342 to 538 cm⁻¹", "shares_of_its_kinetic_energy": {"O#2": 0.7, "Ga#6": 0.02, "Ga#7": 0.02, "Ga#8": 0.02, "N#4": 0.02, "N#3": 0.02, "N#5": 0.02}, "isotopes_in_r²SCAN": [{"change": "¹⁸O in place of ¹⁶O at O#2", "wavenumber_cm⁻¹": 485, "shift_cm⁻¹": -19.0}], "by_method_cm⁻¹": {"r²SCAN": 505, "HSE06": 503, "PBEsol": 476, "RPBE": 482, "r²SCAN in the larger cell": 510}, "methods'_range_as_%_of_their_mean": 6.1}, {"r²SCAN_wavenumber_cm⁻¹": 465, "degeneracy": 2, "split_in_this_cell_into_cm⁻¹": [465, 464], "lies": "in the gap between the host's phonon bands, from 342 to 538 cm⁻¹", "shares_of_its_kinetic_energy": {"Be#1": 0.24, "N#3": 0.16, "N#4": 0.16, "N#5": 0.16, "O#2": 0.08}, "isotopes_in_r²SCAN": [{"change": "¹⁸O in place of ¹⁶O at O#2", "wavenumber_cm⁻¹": 460, "shift_cm⁻¹": -4.1}], "by_method_cm⁻¹": {"r²SCAN": 465, "HSE06": 464, "PBEsol": 443, "RPBE": 443, "r²SCAN in the larger cell": 466}, "methods'_range_as_%_of_their_mean": 4.9}, {"r²SCAN_wavenumber_cm⁻¹": 441, "degeneracy": 1, "lies": "in the gap between the host's phonon bands, from 342 to 538 cm⁻¹", "motion": "It's shared by Be#1 and O#2.", "shares_of_its_kinetic_energy": {"Be#1": 0.45, "O#2": 0.21, "N#3": 0.05, "N#4": 0.05, "N#5": 0.05, "Ga#7": 0.02, "Ga#8": 0.02, "Ga#6": 0.02}, "moves_for_a_longest_of_1": {"Be#1": "0.00 0.00 -1.00", "O#2": "0.01 -0.01 -0.51", "N#3": "-0.07 -0.04 -0.25", "N#4": "0.07 -0.04 -0.25", "N#5": "0.00 0.07 -0.25", "Ga#6": "0.06 -0.03 0.04", "Ga#7": "-0.06 -0.03 0.04", "Ga#8": "0.00 0.07 0.04"}, "changes_of_bonds_with_those_moves": {"O#2–Ga#6": 0.22, "O#2–Ga#7": 0.23, "O#2–Ga#8": 0.24, "Be#1–O#2": 0.49}, "direction_of_Be#1's_move": "0° from the c axis", "isotopes_in_r²SCAN": [{"change": "¹⁸O in place of ¹⁶O at O#2", "wavenumber_cm⁻¹": 436, "shift_cm⁻¹": -5.1}]}], "light_atoms_in_r²SCAN": [{"atom": "Be#1", "neighbours_Å": {"N#3": 1.733, "N#4": 1.734, "N#5": 1.739}, "principal_axes": [{"axis": "-1.00 -0.01 0.00", "force_constant_eV/Å²": 13.4, "own_wavenumber_cm⁻¹": 637, "quartiles_cm⁻¹": [460, 660, 760]}, {"axis": "-0.01 1.00 0.00", "force_constant_eV/Å²": 13.1, "own_wavenumber_cm⁻¹": 630, "quartiles_cm⁻¹": [460, 660, 750]}, {"axis": "0.00 0.00 -1.00", "force_constant_eV/Å²": 5.7, "own_wavenumber_cm⁻¹": 415, "quartiles_cm⁻¹": [280, 440, 440]}]}, {"atom": "O#2", "neighbours_Å": {"Ga#6": 1.957, "Ga#7": 1.958, "Ga#8": 1.96, "Be#1": 2.289}, "principal_axes": [{"axis": "1.00 0.08 0.00", "force_constant_eV/Å²": 15.1, "own_wavenumber_cm⁻¹": 506, "quartiles_cm⁻¹": [510, 510, 510]}, {"axis": "0.08 -1.00 0.00", "force_constant_eV/Å²": 15.0, "own_wavenumber_cm⁻¹": 505, "quartiles_cm⁻¹": [500, 500, 500]}, {"axis": "0.00 0.00 -1.00", "force_constant_eV/Å²": 6.32, "own_wavenumber_cm⁻¹": 328, "quartiles_cm⁻¹": [210, 280, 440]}]}], "bonds_by_method_Å": {"mean from Be#1 to N#3, N#4 and N#5": {"r²SCAN": 1.735, "HSE06": 1.734, "PBEsol": 1.751, "RPBE": 1.745, "r²SCAN in the larger cell": 1.733}, "mean from O#2 to Ga#6, Ga#7 and Ga#8": {"r²SCAN": 1.958, "HSE06": 1.948, "PBEsol": 1.977, "RPBE": 1.995, "r²SCAN in the larger cell": 1.956}}, "host_crystal": {"primitive_cell_Å": ["3.1839 0.0000 0.0000", "-1.5920 2.7574 0.0000", "0.0000 0.0000 5.1846"], "supercell_matrices": {"72 sites": [[-2, 1, 1], [2, -1, 1], [3, 3, 1]]}}, "run_times": ["r²SCAN relaxation, force constants and local modes, in VASP, in the small cell (72 atoms): 5,220 s on 16 vCPUs (AMD EPYC).", "HSE06 relaxation and displacements, in VASP, in the small cell (72 atoms): 2,783 s on 32 vCPUs (AMD EPYC).", "PBEsol relaxation and displacements, in VASP, in the small cell (72 atoms): 435 s on 16 vCPUs (Intel Xeon).", "RPBE relaxation and displacements, in VASP, in the small cell (72 atoms): 462 s on 16 vCPUs (AMD EPYC).", "r²SCAN relaxation and displacements, in VASP, in the main cell (156 atoms): 4,064 s on 16 vCPUs (Intel Xeon).", "r²SCAN single point at another spin, in VASP, in the small cell (72 atoms): 152 s on 16 vCPUs (AMD EPYC)."]}